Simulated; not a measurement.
{"material": "Pm-3m Cu₃Au(110) on Pm-3m K₃AuO(110)", "family": "metals on semiconductors and insulators", "design": {"substrate": "K3AuO", "film": "Cu3Au", "fit": 1}, "method": "One abrupt interface between two stoichiometric slabs in vacuum, at 0 K, with the film strained to the substrate. Indices are on the axes of each space group's standard setting. Each crystal was relaxed beforehand in r²SCAN+rVV10 in VASP. The learned potential PET-MAD ranked its faces and endings, and with D3 chose the arrangement, and but for magnetic metals and some other magnets set the film's thinning and inner displacements and each slab's far face, which DFT holds as they are. r²SCAN+rVV10 in our DFT code (PAW, 480 eV, dipole correction) relaxed up to 6 Å on each side of the interface, and the same atoms of each slab alone, for up to three pairs of endings. The values are those of the pair with the highest work of separation less the cost of its two cuts, which is the potential's less what the bare slabs gain in DFT. Band edges are those of the unstrained bulk crystals in HSE06, plus any spin–orbit shift from r²SCAN in VASP, lined up by the atoms' potentials in each slab's middle, and followed to the interface along any field there.", "check_against_measurements": {"summary": "The barriers were compared with published measurements on 249 pairs, whatever face was measured and with a pair's two barriers related by its measured gap, and were 0.45 eV off for electrons and 0.53 for holes (root mean square), with the largest misses on wide gaps. Their differences between two substrates under one metal beat predicting none, though for electrons only narrowly without the gaps of over 5 eV, but those between two metals on one substrate didn't: they were 0.44 eV off against 0.38, though 70% of those measured at 0.2 eV or more had the right sign. The works were compared with those of 62 pairs, mostly from liquid drops on ceramics or glass and then raised by 28% (the median by which the solid metals' calculated surface energies exceed their liquids' measured surface tensions), and were 0.76 J/m² too high on average, most of all on nitrides, SiC and diamond, and their differences were worse than predicting none (1.04 against 0.54 J/m²). The dipole is unchecked. Where two metals' barriers were calculated to differ by 0.65 eV or more, the measured difference was typically a third of that, so a ranking of metals is the calculation's, and may not hold in real contacts. The 25 electron barriers that were calculated at 0.6 eV or less, with 1.5 eV or more for holes, were 0.5 eV too low on average. About a fifth of the library was added after this comparison: most of its magnets, ordered alloys and semimetals, every crystal of over 24 atoms, and those with Pr, Nd or a noble gas. Eleven electron barriers with those metals, seven of them Cr's, were then 0.77 eV off, or 0.43 without Cr on BN, which was 2.2 eV too low. Three more were stopped unfinished.", "properties": {"electron barrier": {"bar": "missed, with an error in a change of substrate of 0.63 eV, against a bar of 0.40 and 1.31 for predicting no change", "least_change_taken_as_resolved": "0.65 eV"}, "hole barrier": {"bar": "missed, with an error in a change of substrate of 0.80 eV, against a bar of 0.40 and 1.71 for predicting no change", "least_change_taken_as_resolved": "0.8 eV"}}, "failed": {"a barrier's change between two metals on one substrate": "an error of 0.44 eV, against a bar of 0.40 and 0.38 for predicting no change", "work of separation": "an error in a change of 1.04 J/m², against a bar of 0.45 and 0.54 for predicting no change"}}, "known_limit": "Against measurements of liquid metals on crystals with a gap, this method's works of separation did worse than predicting no change. They are those of ideal, clean faces, and can be many times the measured ones, above all on diamond, SiC and nitrides.", "warnings": ["Nothing tests how far the two crystals would react in time, or whether this interface could be grown. Other faces, endings or oxygen contents can give very different values."], "caution": "Some of these results are doubtful; see the notes after them.", "substrate": {"formula": "K3AuO", "space_group": "Pm-3m", "lattice_lengths_A": [5.185, 5.185, 5.185], "face": "(110)", "cells_in_the_ending": 1, "outer_planes_before_relaxing": "K, KAuO at 1.8 Å (the cut goes through a plane of K₂, and leaves it partly filled, with K)", "on_the_relaxed_bare_face": "each element's outermost atom lies at a depth of 0.0 Å for K, 1.3 Å for O and 1.6 Å for Au", "hse06_gap_eV": 1.41, "r2scan_rvv10_gap_without_spin_orbit_coupling_eV": 0.65, "spin_orbit_coupling_included": true, "bare_ionisation_energy_eV": 2.37, "bare_electron_affinity_eV": 0.97}, "film": {"formula": "Cu3Au", "space_group": "Pm-3m", "lattice_lengths_A": [3.726, 3.726, 3.726], "face": "(110)", "cells_in_the_ending": 1, "outer_planes_before_relaxing": "CuAu, Cu₂ at 1.3 Å, CuAu at 2.6 Å", "on_the_relaxed_bare_face": "each element's outermost atom lies at a depth of 0.0 Å for Au and 0.1 Å for Cu", "note": "The lattice lengths are the unstrained crystal's, and the bare levels the strained film's.", "bare_work_function_eV": 4.88}, "fit": "2 cells of Cu₃Au(110) on 1 of K₃AuO(110), with [1-10] along [001], in 38.0 Å² and 70 atoms; the film is strained by −1.6% and −1.6% in the plane and +1.7% along its normal", "values": {"electron_barrier_eV": 0.5, "hole_barrier_eV": 0.91, "work_of_separation_J_per_m2": 1.39, "shortest_distance_across_A": 1.81, "interface_dipole_eV": 3.42}, "standard_errors": {"work_of_separation_J_per_m2": 0.01, "electron_barrier_eV": 0.18, "hole_barrier_eV": 0.18, "interface_dipole_eV": 0.02, "shortest_distance_across_A": 0.01}, "definitions": {"electron_barrier_eV": "The substrate's conduction edge less the Fermi level.", "hole_barrier_eV": "The Fermi level less the substrate's valence edge.", "work_of_separation_J_per_m2": "The energy to part the interface into two relaxed slabs, with the film still strained.", "shortest_distance_across_A": "The shortest distance between an atom of the substrate and one of the film.", "interface_dipole_eV": "How far joining raises the film's levels against the substrate's, from where a common vacuum level puts them.", "standard_errors": "Rough allowances for tied endings, a field in a slab, charge in r²SCAN's bands or a semimetal's gap on the k-mesh. They aren't statistical, and leave out the method's own error."}, "search": ["the learned potential PET-MAD, with D3's dispersion, relaxed 32 placings of 2 pairs of endings, and has a work of separation of 1.49 J/m² for this one", "K₃AuO ends, before relaxing and in one cell of its face, in K, KAuO at 1.8 Å (the cut goes through a plane of K₂, and leaves it partly filled, with K)", "Cu₃Au ends, before relaxing and in one cell of its face, in CuAu, Cu₂ at 1.3 Å, CuAu at 2.6 Å"], "other_endings": ["in the same DFT with Cu₃Au ending in Cu₂, CuAu at 1.3 Å, Cu₂ at 2.6 Å, which ranks 0.01 J/m² behind: electron barrier 0.14 eV, hole barrier 1.26 eV, dipole +3.38 eV and work of separation 1.37 J/m², with a bare work function of 4.49 eV for Cu₃Au and Cu–O nearest across (its joined cell's furthest atom, of Cu, moved 2.48 Å; less sure, for charge in r²SCAN's own bands and a rearranged joined cell)", "another pair of endings ties with the first, in this ranking or in the potential's alone, so its values could have come first"], "bonding": "shortest distance across 1.81 Å (Cu–O, the film's atom first); contacts within 1.17 times their covalent radii and 0.7 Å of both atoms' shortest: Cu–O 2.6 per nm² at 1.81 Å, Au–Au 2.6 per nm² at 2.82 Å, Cu–K 7.9 per nm² at 3.10–3.34 Å, Au–K 7.9 per nm² at 3.11–3.39 Å", "structure": {"cell_A": [[5.185, 0.0, 0.0], [0.0, 7.333, 0.0], [0.0, 0.0, 48.0]], "symbols": "K K Au O K K K Au O K K K Au O K K K Au O K K K Au O K K K Au O K Cu Cu Cu Au Cu Cu Cu Au Cu Cu Cu Au Cu Cu Cu Au Cu Cu Cu Au Cu Cu Cu Au Cu Cu Cu Au Cu Cu Cu Au Cu Cu Cu Au Cu Cu Cu Au", "substrate_atoms": 30, "positions_from_the_learned_potential_A": [[2.59, 2.06, 6.89], [0.0, 6.96, 8.26], [5.18, 3.42, 8.53], [2.59, 0.08, 8.29], [2.59, 5.34, 9.95], [2.59, 1.65, 10.34], [0.0, 3.67, 11.96], [0.0, 0.0, 11.96], [2.59, 3.67, 11.96], [2.59, 1.83, 13.8], [2.59, 5.5, 13.8], [0.0, 0.0, 15.63], [0.0, 3.67, 15.63], [2.59, 0.0, 15.63], [2.59, 5.5, 17.46], [2.59, 1.83, 17.46], [0.0, 3.67, 19.3], [0.0, 0.0, 19.3], [2.59, 3.67, 19.3], [2.59, 1.83, 21.13], [2.59, 5.5, 21.13], [5.18, 0.05, 22.98], [0.06, 3.63, 22.95], [2.58, 0.0, 22.98], [2.75, 5.34, 24.54], [2.49, 1.61, 24.99], [0.11, 3.48, 26.46], [4.86, 0.11, 26.66], [2.66, 3.78, 26.58], [2.13, 6.02, 27.79], [3.17, 6.77, 41.11], [0.76, 6.77, 41.11], [1.96, 4.93, 39.97], [4.55, 4.93, 40.02], [0.65, 6.77, 38.59], [3.27, 6.77, 38.59], [4.55, 4.94, 37.3], [1.96, 4.93, 37.28], [3.26, 6.77, 35.96], [0.66, 6.77, 35.96], [1.96, 4.94, 34.62], [4.55, 4.94, 34.62], [0.67, 6.75, 33.3], [3.25, 6.75, 33.31], [4.56, 4.93, 31.99], [1.97, 4.93, 31.88], [3.3, 6.81, 30.71], [0.64, 6.79, 30.65], [2.96, 3.07, 28.23], [4.54, 4.94, 29.4], [3.17, 3.1, 41.11], [0.76, 3.1, 41.11], [1.96, 1.27, 39.97], [4.55, 1.27, 40.02], [0.65, 3.1, 38.59], [3.27, 3.1, 38.59], [4.55, 1.27, 37.3], [1.96, 1.27, 37.28], [3.26, 3.1, 35.96], [0.66, 3.1, 35.96], [1.96, 1.27, 34.62], [4.55, 1.27, 34.62], [0.66, 3.12, 33.28], [3.25, 3.12, 33.3], [4.56, 1.28, 31.97], [1.95, 1.27, 32.02], [3.3, 3.05, 30.66], [0.66, 3.08, 30.58], [1.91, 1.29, 29.44], [4.52, 1.22, 29.19]], "relaxed_positions_A": [[2.59, 2.06, 6.89], [0.0, 6.96, 8.26], [5.18, 3.42, 8.53], [2.59, 0.08, 8.29], [2.59, 5.34, 9.95], [2.59, 1.65, 10.34], [0.0, 3.67, 11.96], [0.0, 0.0, 11.96], [2.59, 3.67, 11.96], [2.59, 1.83, 13.8], [2.59, 5.5, 13.8], [0.0, 0.0, 15.63], [0.0, 3.67, 15.63], [2.59, 0.0, 15.63], [2.59, 5.5, 17.46], [2.59, 1.83, 17.46], [0.0, 3.67, 19.3], [0.0, 0.0, 19.3], [2.59, 3.67, 19.3], [2.59, 1.83, 21.13], [2.59, 5.5, 21.13], [5.17, 0.07, 23.0], [0.06, 3.65, 22.92], [2.58, 0.0, 22.96], [2.75, 5.37, 24.56], [2.48, 1.62, 24.98], [0.1, 3.51, 26.44], [4.87, 0.14, 26.62], [2.65, 3.77, 26.58], [2.13, 6.02, 27.81], [3.16, 6.75, 41.18], [0.75, 6.75, 41.18], [1.96, 4.92, 40.04], [4.55, 4.92, 40.09], [0.65, 6.75, 38.67], [3.27, 6.75, 38.67], [4.55, 4.92, 37.37], [1.96, 4.92, 37.36], [3.25, 6.75, 36.04], [0.66, 6.75, 36.04], [1.96, 4.92, 34.7], [4.55, 4.92, 34.7], [0.65, 6.73, 33.33], [3.26, 6.73, 33.34], [4.56, 4.91, 32.03], [1.96, 4.91, 31.92], [3.3, 6.79, 30.75], [0.64, 6.78, 30.69], [2.98, 3.03, 28.2], [4.55, 4.93, 29.42], [3.16, 3.08, 41.18], [0.75, 3.08, 41.18], [1.96, 1.25, 40.04], [4.55, 1.25, 40.09], [0.65, 3.08, 38.67], [3.27, 3.08, 38.67], [4.55, 1.25, 37.37], [1.96, 1.25, 37.36], [3.25, 3.08, 36.04], [0.66, 3.08, 36.04], [1.96, 1.25, 34.7], [4.55, 1.25, 34.7], [0.66, 3.1, 33.32], [3.26, 3.1, 33.32], [4.56, 1.28, 32.01], [1.95, 1.25, 32.07], [3.28, 3.04, 30.66], [0.65, 3.06, 30.65], [1.92, 1.28, 29.48], [4.54, 1.2, 29.22]], "largest_force_eV_per_A": 0.016}, "notes_on_the_results": {"warnings": ["K₃AuO's bare levels, and so the dipole, are those of its partly filled plane, and may be far from a real surface's. So may the line-up, where the crystals hardly bond.", "The joined cell has rearranged, moving an atom of Cu in Cu₃Au by 2.4 Å, and another search could end elsewhere."]}, "run_times": ["structure search with the learned potential PET-MAD and D3 (70 atoms): 189 s on 16 vCPUs (AMD EPYC).", "r²SCAN+rVV10 potentials and edges of a bulk crystal in our DFT code (5 atoms): 5 s on 16 vCPUs (AMD EPYC).", "HSE06 band edges of a bulk crystal in our DFT code (5 atoms): 5 s on 16 vCPUs (AMD EPYC).", "r²SCAN+rVV10 relaxation of a slab in our DFT code, 5 runs (30 to 70 atoms): 38 to 217 s each on 16 vCPUs (AMD EPYC, Intel Xeon).", "r²SCAN+rVV10 single point of a slab in our DFT code, 5 runs (30 to 70 atoms): 46 to 148 s each on 16 vCPUs (AMD EPYC, Intel Xeon)."]}